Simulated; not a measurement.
{"formula": "RaCuSF", "space_group": "P4/nmm", "property": "orbital make-up of the electronic states", "method": {"name": "r²SCAN, with Löwdin's projections of the states", "program": "our DFT code", "known_error": "In our tests on 61 crystals, our DFT code and VASP agreed within 0.05 eV on a centre and 1 point on a share nine times in ten, but another choice of orbitals often changes a share by 10 to 60% of itself, and typically moves a centre by 0.1 eV, or by 0.3 for an early metal's d and 0.7 for a metal's p."}, "notes": ["Our DFT code projects the states on free atoms' orbitals, made orthogonal by Löwdin's method, and our own script averages over energy, so counts and shares are approximate.", "A shell's centre is the mean energy of the middle 80% of its filled states, over all its element's atoms, and its marks are the means around their 10% and 90% points. Its count includes its share of the bonds, so a formally empty shell has one too.", "What a shell has below the lowest energy that is counted, as in the 2s bands of N, O and F, is left out, so its count can be short.", "Energies are from the valence-band top, and states are counted down to −12 eV. A shell may have gaps between its marks, so its centre is a mean and needn't be a level. Weight in a distant band can pull a mark far out, and the centre too.", "The shares of the highest filled and the lowest empty state are means over any states that are degenerate with them. Those within 0.3 eV can differ, since a flatter band nearby can outweigh that state.", "The empty d shell of Ra is projected on for the shares, and not for the counts.", "The d shell of Ra is wide enough to take in part of the neighbours' states, so its weight in the filled states can be too high.", "The values leave out spin–orbit coupling.", "The remaining notes are on the crystal's structure and ground state.", "Nearly all the compounds of Ra from which the hull is built are copies of like elements' compounds, so a missing competing phase is likelier than usual.", "r²SCAN puts Cu's and Ag's filled d levels too high, so such a compound's gap is typically 0.6 to 1.1 eV too narrow, and can close."], "caution": "Some of these results are doubtful; see the notes after them.", "values": {"filled_shells": {"Cu 3d": {"electrons_per_atom": 9.8, "centre_eV": -1.79, "lower_mark_eV": -3.5, "upper_mark_eV": -0.7}, "S 3p": {"electrons_per_atom": 5.2, "centre_eV": -3.54, "lower_mark_eV": -5.3, "upper_mark_eV": -0.6}, "F 2p": {"electrons_per_atom": 5.8, "centre_eV": -5.45, "lower_mark_eV": -6.6, "upper_mark_eV": -4.9}}, "shares_within_0.3_eV_of_the_valence_band_top_percent": {"Cu 3d": 52, "S 3p": 41, "Ra 6d": 4, "the rest": 3}, "shares_within_0.3_eV_of_the_conduction_band_bottom_percent": {"Ra 6d": 38, "Cu 3d": 6, "S 3p": 2, "F 2p": 1, "the rest": 54}, "shares_of_the_highest_filled_state_percent": {"Cu 3d": 50, "S 3p": 47, "Ra 6d": 1, "the rest": 1}, "shares_of_the_lowest_empty_state_percent": {"Ra 6d": 46, "Cu 3d": 8, "the rest": 47}}, "structure": {"origin_choice": 2, "cell": {"a": 4.173, "c": 9.299}, "sites": [["Ra", "2c", 0.25, 0.25, 0.3169], ["Cu", "2a", 0.75, 0.25, 0], ["S", "2c", 0.25, 0.25, 0.8646], ["F", "2b", 0.75, 0.25, 0.5]], "relaxed_in": "r²SCAN", "starting_structure": "a guess, made by putting other elements into another crystal's structure, with its cell estimated from like compounds, by learned potentials and a fit to DFT's volumes"}, "ground_state": {"method": "r²SCAN", "program": "our DFT code", "energy_above_hull_meV_per_atom": 17, "magnetic_order": "none"}, "notes_on_the_results": {"notes": ["The rest of the states lies in shells that aren't named, such as most elements' outer s, or in no orbital, as between the atoms. At the conduction-band bottom it is so large that the named shells are a poor description. Most metals' empty p shells aren't projected on, so their neighbours' counts and shares take in part of that weight."]}, "run_times": {"this_property": ["Our DFT code, r²SCAN single point with density of states, 2 runs (8 atoms, 108 k-points, 1,014-point k-mesh for the density of states): 12 to 13 s each on 16 vCPUs (Intel Xeon).", "Of these, the runs added for the analysis of the shells (methods run: r²SCAN) used 3.5 vCPU-minutes.", "Of these, the runs added for the analysis of the band edges (methods run: r²SCAN) used 3.2 vCPU-minutes.", "A calculation may also rest on runs that weren't added for it."]}}